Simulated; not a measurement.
{"reaction": "GaF3 + SiCl2 → Ga(SiCl2F)F2", "what": "Insertion in the gas: SiCl2 inserts into the Ga–F bond.", "about": "One reaction of two uncharged molecules in the gas. The first is a precursor for atomic layer or chemical vapour deposition, a fragment of one or the product of its earlier exchanges, and the other a co-reactant, etchant, by-product or radical that it may meet. Such reactions run where doses overlap, and are only analogues of those on a surface. The reaction was listed by rule, so the same pair may react faster in another way, and its molecules may never have been made. Each is taken as a monomer, though some, such as BH3 and many of Al's, dimerise. Formulas show which atoms are joined, and no multiple bonds.", "method": {"program": "PySCF 2.15.1, in Gaussian basis sets with density fitting. Elements beyond Kr have scalar-relativistic core potentials, and lighter ones no relativity.", "search": "The learned potential OrbMol-v2 searched each molecule's shapes, conformers and spins. It sought the path from random guesses with the bonds half made, and by drawing the free molecules together, and followed each saddle down on both sides. Isomers of one complex are taken to interconvert freely.", "structures": "The lowest few forms of each molecule and the lowest path's saddles were relaxed in ωB97X-D3(BJ), in def2-TZVP with def2-SVP on C and H. So were that path's intermediates, and the reactants' complex and the deepest one where the potential binds them by over 34 kJ/mol, in one whole spin. That functional also gave the harmonic vibrations (by finite differences), the dipoles, the Mayer bond orders and the Hirshfeld charges, whose free atoms are spherical, spin-restricted Hartree–Fock ones.", "energies": "Single points on those structures in def2-TZVPD, with no counterpoise correction. ωB97M-V is the main method, and each molecule has the spin that is lowest in it. Open shells are unrestricted, and so is a singlet saddle, pair's complex or molecule with a partly filled d shell, where ωB97X-D3(BJ) finds that lower. Those states were tested for stability only in that functional, from which the others start. The d⁰ molecules of Cr, Ru and Os were tested too, unless a doubt says otherwise, but are taken as open shells only where all four functionals prefer that by 8 kJ/mol or more, since exact exchange favours it. Other singlet molecules are restricted and untested. r²SCAN has no exact exchange, and usually puts barriers too low. Spin–orbit coupling is left out, but for the levels of free O, OH and halogen atoms, which are from separate first-order PBE0 runs in our DFT code.", "CCSD(T)": "On restricted Hartree–Fock orbitals with a frozen core, in def2-TZVPP, plus MP2's change on going to def2-QZVPP. It isn't extrapolated to a complete basis. Transition metals' outer s and p shells, and the d shells of Ga to Br and In to I, are correlated in these valence bases with no counterpoise correction, which overbinds their saddles and complexes (by up to 26 kJ/mol, or 39%, in a few tests in MP2).", "thermal_terms": "Ideal gases at 1 bar, of rigid rotors with unscaled harmonic vibrations, each in one conformer. The entropy of modes under about 100 cm⁻¹ is damped by Grimme's formula. All the methods share these terms.", "rates": "Transition-state theory from the free reactants over each saddle, with Eckart's tunnelling. That is in series with their meeting, as hard spheres 5 Å across, and with the products' parting, by detailed balance with such a meeting (or for a single product, with its falling apart at kT/h). They're forward rates, in the limit of high pressure, with any complex in a steady state. An error of 10 kJ/mol changes one eightfold at 300 °C. The shared entropies' error can be tenfold too, and isn't in the spread."}, "known_errors": ["Against measurements on small molecules, ωB97M-V missed three of our five marks. Its reaction enthalpies are off by 7 kJ/mol on average (8%) in 27 cases with no transition metal, which passed, and by 20 (24%) in 14 with one, which missed. Its 16 rates of abstraction are off threefold on average, which passed. Its 12 other rates are off twentyfold, and their changes between like cases by 106%, which missed. The worst are its only two of transition metals: Ti(NMe2)4 with NH3 is ten million times too slow, for no known reason, and Fe(CO)4 with H2, which changes spin, 20,000 times too fast. Its 20 activation energies are off by 7 kJ/mol (42%), which missed. In that order CCSD(T), which lacks that Ti case, is off by 6%, 16%, elevenfold, eightfold and 21%. Four more cases have no calculated rate. Nearly all the rates are of silanes and germanes, and none is of Mo, W, Ru, Rh or Ir, nor of an exchange between centres, a silylation, an addition to an oxo or a transfer of O.", "In 47 random cases with a rate, most of them small, a separate search from other random starts gave one over ten times higher in 1 (2%), by 300,000 times, and over ten times lower in 2.", "DFT refines only the potential's lowest saddle for a stage, unless that fails. "], "molecules": {"GaF3": {"spin": "singlet", "reacting_bonds": ["Ga–F 1.73 Å, order 1.06"], "charges_e": ["Ga +0.83"], "dipole_D": 0.02, "symmetry_number": 6}, "SiCl2": {"spin": "singlet", "dipole_D": 0.89, "symmetry_number": 2}, "Ga(SiCl2F)F2": {"spin": "singlet", "reacting_bonds": ["Ga–Si 2.37 Å, order 0.90", "Si–F 1.59 Å, order 1.18"], "charges_e": ["Ga +0.58", "Si +0.34"], "dipole_D": 2.09, "symmetry_number": 1}}, "the_parted_bond_in_the_product": "Ga–F 3.28 Å, order 0.00", "reaction_enthalpy_at_298_K_kJ_mol": {"ωB97M-V": -224.1, "PW6B95-D3(BJ)": -229.6, "PBE0-D3(BJ)": -240.6, "r²SCAN-D4": -246.9, "CCSD(T)": -229.7, "range": "22.8 kJ/mol, 10% of their mean size", "signs": "agree"}, "of_which_zero_point_kJ_mol": 7.0, "reaction_entropy_at_298_K_J_mol_K": -142.4, "ωB97M-V_reaction_free_energy_at_1_bar_kJ_mol": {"100 °C": -170.0, "200 °C": -154.6, "300 °C": -139.1, "400 °C": -123.7}, "paths": [{"whole_spin": "singlet", "tries": 64, "path": "The lowest found. A lower one may exist.", "stages": [{"no_barrier": "On the potential the free reactants can fall together into the product with no barrier. ωB97X-D3(BJ) single points at 26 places on that approach, from +0 to -264 kJ/mol over those molecules in their lowest spins, show none over 4 kJ/mol, though one between two of them wouldn't show, and that functional and basis tend to bind more than ωB97M-V does."}], "lowest_complexes_found": [{"what": "the reactants' complex", "enthalpy_over_the_free_reactants_at_298_K_kJ_mol": {"ωB97M-V": -137.5, "PW6B95-D3(BJ)": -134.1, "PBE0-D3(BJ)": -132.7, "r²SCAN-D4": -138.5, "range": "5.8 kJ/mol, 4% of their mean size", "signs": "agree"}, "entropy_at_298_K_J_mol_K": -151.1, "parting": ["Ga–F 1.97 Å, order 0.42"], "forming": ["Ga–Si 3.09 Å, order 0.03", "Si–F 1.78 Å, order 0.69"], "other_bonds_between_the_two": ["Ga–Cl 2.21 Å, order 0.79"], "charge_on_the_first_reactants_atoms_e": -0.09}]}], "rates": {"no_saddle": "The methods enter only by the reaction's free energy, so their agreement says nothing of the rate's error.", "°C": [100, 200, 300, 400], "log10_rate_constant_cm3_per_molecule_and_s": {"hard spheres": [-9.5, -9.5, -9.4, -9.4]}, "ωB97M-V_log10_chance_per_collision": [0.0, 0.0, 0.0, 0.0], "ωB97M-V_limited_at_300_°C_by": "the reactants' meeting, so this is only a ceiling, and the need to line up can make the real rate far lower"}, "doubts": ["A single product has to lose its energy in collisions, so at a reactor's low pressure the rate can be far lower, or the product may fall apart in another way."], "run_times": ["search over shapes, conformers and spins, with the learned potential OrbMol-v2, 3 runs (3 to 7 atoms): 10 to 27 s each on 4 vCPUs (AMD EPYC, Intel Xeon).", "ωB97X-D3(BJ) relaxations and vibrations, and single points in four functionals, in PySCF, 2 runs (3 to 4 atoms): 74 to 86 s each on 4 vCPUs (AMD EPYC, Intel Xeon).", "ωB97X-D3(BJ) relaxations and vibrations, and single points in four functionals, in PySCF (7 atoms): 311 s on 8 vCPUs (AMD EPYC).", "search for a reaction's path, with the learned potential OrbMol-v2 (7 atoms): 119 s on 16 vCPUs (AMD EPYC).", "ωB97X-D3(BJ) single points along a path, in PySCF (7 atoms): 197 s on 8 vCPUs (AMD EPYC).", "ωB97X-D3(BJ) relaxation of a complex, its vibrations, and single points in four functionals, in PySCF (7 atoms): 454 s on 8 vCPUs (Intel Xeon).", "CCSD(T) in a triple-zeta basis, and MP2 in that and a quadruple-zeta one, in PySCF, 2 runs (3 to 4 atoms): 32 to 91 s each on 4 vCPUs (AMD EPYC, Intel Xeon).", "CCSD(T) in a triple-zeta basis, and MP2 in that and a quadruple-zeta one, in PySCF (7 atoms): 503 s on 16 vCPUs (AMD EPYC)."]}